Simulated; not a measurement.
{"material": "R-3m Al₄C₃(0001) on Pnma Ca₂Si(100)", "family": "junctions of semiconductors and insulators", "design": {"substrate": "Ca2Si", "film": "Al4C3", "fit": 1}, "method": "One abrupt interface between two stoichiometric slabs in vacuum, at 0 K, with the film strained to the substrate. Indices are on the axes of each space group's standard setting. Each crystal was relaxed beforehand in r²SCAN+rVV10 in VASP. The learned potential PET-MAD ranked its faces and endings, and with D3 chose the arrangement, and but for magnetic metals and some other magnets set the film's thinning and inner displacements and each slab's far face, which DFT holds as they are. r²SCAN+rVV10 in our DFT code (PAW, 480 eV, dipole correction) relaxed up to 6 Å on each side of the interface, and the same atoms of each slab alone, for up to three pairs of endings. The values are those of the pair with the highest work of separation less the cost of its two cuts, which is the potential's less what the bare slabs gain in DFT. Band edges are those of the unstrained bulk crystals in HSE06, plus any spin–orbit shift from r²SCAN in VASP, lined up by the atoms' potentials in each slab's middle, and followed to the interface along any field there.", "check_against_measurements": {"summary": "The valence offsets were compared with published measurements on 103 pairs, whatever face was measured, and the conduction offsets on 40, many of them derived from measured gaps. They were 0.91 and 0.93 eV off (root mean square). Half of the valence offsets were within 0.38 eV, but 19 missed by over 1 eV, and the worst by 3.9 eV. Sorted afterwards, those with a face that is said to be made neutral by a partly filled plane, or with a warning of a field, did no better than predicting no change, and those with a gap of over 6 eV were about 1.2 eV off. The work and the dipole are unchecked. About a fifth of the library was added after this comparison: most of its magnets, ordered alloys and semimetals, every crystal of over 24 atoms, and those with Pr, Nd or a noble gas.", "properties": {"valence offset": {"bar": "missed, with a mean error in a change of 0.92 eV, against a bar of 0.35 and 1.76 for predicting no change", "least_change_taken_as_resolved": "0.95 eV"}, "conduction offset": {"bar": "missed, with a mean error in a change of 0.70 eV, against a bar of 0.35 and 1.42 for predicting no change", "least_change_taken_as_resolved": "0.95 eV"}}}, "known_limit": "Our DFT code often warns that a k-mesh, which is shifted off Γ, lacks the crystal's symmetry. For 107 bulk crystals with that warning, the HSE06 gaps were within 0.1 eV of VASP's. Its effect on the slabs is untested.", "warnings": ["Nothing tests how far the two crystals would react in time, or whether this interface could be grown. Other faces, endings or oxygen contents can give very different values."], "caution": "Some of these results are doubtful; see the notes after them.", "substrate": {"formula": "Ca2Si", "space_group": "Pnma", "lattice_lengths_A": [7.59, 4.809, 8.998], "face": "(100)", "cells_in_the_ending": 1, "outer_planes_before_relaxing": "Ca, Ca at 1.0 Å, Si₂ at 1.8 Å, Ca at 2.5 Å (the cut goes through a plane of Ca₂, and leaves it partly filled, with Ca)", "on_the_relaxed_bare_face": "each element's outermost atom lies at a depth of 0.0 Å for Ca and 1.1 Å for Si", "hse06_gap_eV": 0.68, "r2scan_rvv10_gap_without_spin_orbit_coupling_eV": 0.5, "spin_orbit_coupling_included": false, "bare_ionisation_energy_eV": 2.45, "bare_electron_affinity_eV": 1.78}, "film": {"formula": "Al4C3", "space_group": "R-3m", "lattice_lengths_A": [3.33, 3.33, 24.898], "face": "(0001)", "cells_in_the_ending": 1, "outer_planes_before_relaxing": "Al, C at 0.3 Å, Al at 2.2 Å", "on_the_relaxed_bare_face": "each element's outermost atom lies at a depth of 0.0 Å for Al and 0.2 Å for C", "note": "The lattice lengths are the unstrained crystal's, and the bare levels the strained film's.", "hse06_gap_eV": 2.14, "r2scan_rvv10_gap_without_spin_orbit_coupling_eV": 1.67, "spin_orbit_coupling_included": false, "bare_ionisation_energy_eV": 4.68, "bare_electron_affinity_eV": 2.54}, "fit": "9 cells of Al₄C₃(0001) on 2 of Ca₂Si(100), with [11-20] along [010], in 86.5 Å² and 261 atoms; the film is strained by +4.0% and −3.7% in the plane and +0.1% along its normal", "values": {"valence_offset_eV": -1.75, "conduction_offset_eV": -0.28, "work_of_separation_J_per_m2": 0.73, "shortest_distance_across_A": 2.68, "interface_dipole_eV": 0.48, "alignment": "staggered (type II), with the lower conduction edge in Al₄C₃ and the higher valence edge in Ca₂Si"}, "standard_errors": {}, "definitions": {"valence_offset_eV": "The film's valence edge less the substrate's.", "conduction_offset_eV": "The film's conduction edge less the substrate's.", "work_of_separation_J_per_m2": "The energy to part the interface into two relaxed slabs, with the film still strained.", "shortest_distance_across_A": "The shortest distance between an atom of the substrate and one of the film.", "interface_dipole_eV": "How far joining raises the film's levels against the substrate's, from where a common vacuum level puts them."}, "search": ["the learned potential PET-MAD, with D3's dispersion, relaxed 32 placings, and has a work of separation of 0.91 J/m² for this one", "Ca₂Si ends, before relaxing and in one cell of its face, in Ca, Ca at 1.0 Å, Si₂ at 1.8 Å, Ca at 2.5 Å (the cut goes through a plane of Ca₂, and leaves it partly filled, with Ca)", "Al₄C₃ ends, before relaxing and in one cell of its face, in Al, C at 0.3 Å, Al at 2.2 Å"], "other_endings": [], "bonding": "shortest distance across 2.68 Å (C–Ca, the film's atom first); contacts within 1.17 times their covalent radii and 0.7 Å of both atoms' shortest: C–Ca 6.9 per nm² at 2.68–2.87 Å, Al–Ca 13.9 per nm² at 2.73–3.40 Å", "structure": {"cell_A": [[-9.618, 0.0, 0.0], [-4.809, -8.998, 0.0], [0.0, 0.0, 60.48]], "symbols": "Ca Ca Si Si Ca Ca Ca Ca Si Si Ca Ca Ca Ca Si Si Ca Ca Ca Ca Si Si Ca Ca Ca Ca Si Si Ca Ca Ca Ca Si Si Ca Ca Ca Ca Si Si Ca Ca Ca Ca Si Si Ca Ca Ca Ca Si Si Ca Ca Ca Ca Si Si Ca Ca Ca Ca Si Si Ca Ca Ca Ca Si Si Ca Ca Al C Al C Al C Al Al C Al C Al C Al Al C Al C Al C Al Al C Al C Al C Al Al C Al C Al C Al Al C Al C Al C Al Al C Al C Al C Al Al C Al C Al C Al Al C Al C Al C Al Al C Al C Al C Al Al C Al C Al C Al Al C Al C Al C Al Al C Al C Al C Al Al C Al C Al C Al Al C Al C Al C Al Al C Al C Al C Al Al C Al C Al C Al Al C Al C Al C Al Al C Al C Al C Al Al C Al C Al C Al Al C Al C Al C Al Al C Al C Al C Al Al C Al C Al C Al Al C Al C Al C Al Al C Al C Al C Al Al C Al C Al C Al Al C Al C Al C Al", "substrate_atoms": 72, "positions_from_the_learned_potential_A": [[-8.42, -1.7, 6.99], [-8.42, -5.35, 7.46], [-6.01, -3.45, 8.11], [-8.42, -8.05, 8.52], [-6.01, -0.53, 9.16], [-6.01, -6.1, 10.05], [-8.41, -2.88, 10.41], [-8.42, -8.32, 11.49], [-6.01, -0.94, 12.15], [-8.42, -5.44, 12.19], [-6.01, -3.82, 12.9], [-6.01, -7.39, 13.92], [-8.42, -1.61, 14.21], [-8.42, -5.18, 15.24], [-6.01, -3.56, 15.94], [-8.42, -8.06, 15.99], [-6.01, -0.68, 16.69], [-6.01, -6.11, 17.72], [-8.42, -2.89, 18.01], [-8.42, -8.32, 19.03], [-6.01, -0.94, 19.74], [-8.42, -5.44, 19.78], [-6.01, -3.82, 20.49], [-6.01, -7.39, 21.51], [-8.42, -1.61, 21.8], [-8.42, -5.18, 22.83], [-6.01, -3.56, 23.53], [-8.42, -8.11, 23.39], [-6.03, -0.67, 24.29], [-5.88, -6.06, 25.3], [-8.41, -2.89, 25.51], [-8.41, -8.33, 26.34], [-5.87, -0.86, 27.28], [-8.41, -5.42, 27.05], [-6.06, -3.55, 28.14], [-6.35, -6.94, 28.71], [-3.61, -1.7, 6.99], [-3.61, -5.35, 7.46], [-10.82, -3.45, 8.11], [-13.23, -8.05, 8.52], [-1.2, -0.53, 9.16], [-10.82, -6.1, 10.05], [-3.6, -2.88, 10.41], [-13.23, -8.32, 11.49], [-1.2, -0.94, 12.15], [-3.61, -5.44, 12.19], [-10.82, -3.82, 12.9], [-10.82, -7.39, 13.92], [-3.61, -1.61, 14.21], [-3.61, -5.18, 15.24], [-10.82, -3.56, 15.94], [-13.22, -8.06, 15.99], [-1.2, -0.68, 16.69], [-10.82, -6.11, 17.72], [-3.61, -2.89, 18.01], [-13.22, -8.32, 19.03], [-1.2, -0.94, 19.74], [-3.61, -5.44, 19.78], [-10.82, -3.82, 20.49], [-10.82, -7.39, 21.51], [-3.61, -1.61, 21.8], [-3.61, -5.18, 22.83], [-10.82, -3.56, 23.53], [-13.22, -8.05, 23.62], [-1.18, -0.67, 24.3], [-10.94, -6.06, 25.3], [-3.6, -2.85, 25.67], [-13.22, -8.49, 26.95], [-1.33, -0.86, 27.29], [-3.6, -5.41, 27.42], [-10.75, -3.57, 28.14], [-10.46, -6.99, 28.7], [-9.94, -8.95, 53.49], [-8.34, -7.9, 53.25], [-8.34, -7.93, 51.31], [-9.94, -8.87, 50.3], [-3.53, -0.82, 49.32], [-3.53, -0.85, 47.41], [-9.94, -8.79, 47.07], [-3.53, -0.87, 45.26], [-9.94, -8.81, 44.92], [-9.94, -8.86, 43.0], [-3.53, -0.83, 42.01], [-5.13, -1.79, 41.02], [-5.13, -1.85, 39.1], [-3.53, -0.79, 38.76], [-1.93, -1.87, 36.95], [-3.53, -0.81, 36.61], [-3.53, -0.88, 34.72], [-8.34, -7.78, 33.73], [-9.91, -8.82, 32.79], [-9.97, -8.69, 30.86], [-11.62, -7.71, 31.07], [-13.15, -8.95, 53.49], [-11.55, -7.9, 53.25], [-11.54, -7.93, 51.31], [-13.15, -8.87, 50.3], [-6.73, -0.82, 49.32], [-6.74, -0.85, 47.41], [-13.15, -8.79, 47.07], [-6.74, -0.87, 45.26], [-13.15, -8.81, 44.92], [-13.15, -8.86, 43.0], [-6.74, -0.83, 42.01], [-8.34, -1.79, 41.02], [-8.34, -1.85, 39.1], [-6.74, -0.79, 38.76], [-5.13, -1.87, 36.95], [-6.74, -0.81, 36.61], [-6.72, -0.87, 34.73], [-11.55, -7.77, 33.65], [-13.16, -8.87, 32.85], [-13.15, -8.83, 30.92], [-5.06, -7.72, 31.01], [-6.74, -8.95, 53.49], [-5.13, -7.9, 53.25], [-5.13, -7.93, 51.31], [-6.73, -8.87, 50.3], [-9.94, -0.82, 49.32], [-9.94, -0.85, 47.41], [-6.74, -8.79, 47.07], [-9.94, -0.87, 45.26], [-6.74, -8.81, 44.92], [-6.73, -8.86, 43.0], [-9.94, -0.83, 42.01], [-1.93, -1.79, 41.02], [-1.93, -1.85, 39.1], [-9.94, -0.79, 38.76], [-8.34, -1.87, 36.95], [-9.94, -0.81, 36.61], [-9.96, -0.87, 34.73], [-5.13, -7.77, 33.67], [-6.76, -8.81, 32.79], [-6.71, -8.68, 30.85], [-8.35, -7.71, 30.87], [-3.53, -2.95, 53.49], [-1.93, -1.9, 53.25], [-1.92, -1.93, 51.31], [-3.53, -2.87, 50.3], [-11.54, -3.82, 49.32], [-11.55, -3.85, 47.41], [-3.53, -2.79, 47.07], [-11.55, -3.87, 45.26], [-3.53, -2.81, 44.92], [-3.53, -2.86, 43.0], [-11.54, -3.83, 42.01], [-3.53, -4.79, 41.02], [-3.53, -4.85, 39.1], [-11.55, -3.79, 38.76], [-9.94, -4.87, 36.95], [-11.55, -3.81, 36.61], [-11.56, -3.77, 34.7], [-1.94, -1.76, 33.68], [-3.53, -2.7, 32.53], [-3.53, -2.71, 30.54], [-5.13, -1.55, 30.21], [-6.74, -2.95, 53.49], [-5.13, -1.9, 53.25], [-5.13, -1.93, 51.31], [-6.73, -2.87, 50.3], [-5.13, -3.82, 49.32], [-5.13, -3.85, 47.41], [-6.74, -2.79, 47.07], [-5.13, -3.87, 45.26], [-6.74, -2.81, 44.92], [-6.73, -2.86, 43.0], [-5.13, -3.83, 42.01], [-6.74, -4.79, 41.02], [-6.74, -4.85, 39.1], [-5.13, -3.79, 38.76], [-3.53, -4.87, 36.95], [-5.13, -3.81, 36.61], [-5.12, -3.78, 34.7], [-5.12, -1.77, 33.69], [-6.7, -2.64, 32.65], [-6.7, -2.74, 30.68], [-8.34, -1.71, 30.43], [-9.94, -2.95, 53.49], [-8.34, -1.9, 53.25], [-8.34, -1.93, 51.31], [-9.94, -2.87, 50.3], [-8.34, -3.82, 49.32], [-8.34, -3.85, 47.41], [-9.94, -2.79, 47.07], [-8.34, -3.87, 45.26], [-9.94, -2.81, 44.92], [-9.94, -2.86, 43.0], [-8.34, -3.83, 42.01], [-9.94, -4.79, 41.02], [-9.94, -4.85, 39.1], [-8.34, -3.79, 38.76], [-6.74, -4.87, 36.95], [-8.34, -3.81, 36.61], [-8.34, -3.77, 34.69], [-8.34, -1.79, 33.72], [-9.98, -2.64, 32.65], [-9.98, -2.74, 30.67], [-1.94, -1.54, 30.2], [-11.55, -5.95, 53.49], [-9.94, -4.9, 53.25], [-9.94, -4.93, 51.31], [-11.54, -5.87, 50.3], [-9.94, -6.82, 49.32], [-9.94, -6.85, 47.41], [-11.55, -5.79, 47.07], [-9.94, -6.87, 45.26], [-11.55, -5.81, 44.92], [-11.54, -5.86, 43.0], [-9.94, -6.83, 42.01], [-11.55, -7.79, 41.02], [-11.55, -7.85, 39.1], [-9.94, -6.79, 38.76], [-8.34, -7.87, 36.95], [-9.94, -6.81, 36.61], [-9.97, -6.86, 34.71], [-9.96, -4.72, 33.67], [-11.6, -5.59, 32.74], [-11.54, -5.76, 30.79], [-3.54, -4.76, 30.13], [-5.13, -5.95, 53.49], [-3.53, -4.9, 53.25], [-3.53, -4.93, 51.31], [-5.13, -5.87, 50.3], [-13.15, -6.82, 49.32], [-13.15, -6.85, 47.41], [-5.13, -5.79, 47.07], [-13.15, -6.87, 45.26], [-5.13, -5.81, 44.92], [-5.13, -5.86, 43.0], [-13.15, -6.83, 42.01], [-5.13, -7.79, 41.02], [-5.13, -7.85, 39.1], [-13.15, -6.79, 38.76], [-11.55, -7.87, 36.95], [-13.15, -6.81, 36.61], [-13.15, -6.84, 34.7], [-3.53, -4.71, 33.71], [-5.07, -5.62, 32.75], [-5.14, -5.77, 30.8], [-6.76, -4.69, 30.86], [-8.34, -5.95, 53.49], [-6.74, -4.9, 53.25], [-6.73, -4.93, 51.31], [-8.34, -5.87, 50.3], [-6.73, -6.82, 49.32], [-6.74, -6.85, 47.41], [-8.34, -5.79, 47.07], [-6.74, -6.87, 45.26], [-8.34, -5.81, 44.92], [-8.34, -5.86, 43.0], [-6.74, -6.83, 42.01], [-8.34, -7.79, 41.02], [-8.34, -7.85, 39.1], [-6.74, -6.79, 38.76], [-5.13, -7.87, 36.95], [-6.74, -6.81, 36.61], [-6.71, -6.86, 34.71], [-6.72, -4.72, 33.66], [-8.34, -5.73, 32.85], [-8.34, -5.78, 30.91], [-9.91, -4.69, 30.81]], "relaxed_positions_A": [[-8.42, -1.7, 6.99], [-8.42, -5.35, 7.46], [-6.01, -3.45, 8.11], [-8.42, -8.05, 8.52], [-6.01, -0.53, 9.16], [-6.01, -6.1, 10.05], [-8.41, -2.88, 10.41], [-8.42, -8.32, 11.49], [-6.01, -0.94, 12.15], [-8.42, -5.44, 12.19], [-6.01, -3.82, 12.9], [-6.01, -7.39, 13.92], [-8.42, -1.61, 14.21], [-8.42, -5.18, 15.24], [-6.01, -3.56, 15.94], [-8.42, -8.06, 15.99], [-6.01, -0.68, 16.69], [-6.01, -6.11, 17.72], [-8.42, -2.89, 18.01], [-8.42, -8.32, 19.03], [-6.01, -0.94, 19.74], [-8.42, -5.44, 19.78], [-6.01, -3.82, 20.49], [-6.01, -7.39, 21.51], [-8.42, -1.61, 21.8], [-8.42, -5.18, 22.83], [-6.01, -3.56, 23.53], [-8.42, -8.09, 23.47], [-6.03, -0.69, 24.31], [-5.94, -6.07, 25.27], [-8.42, -2.93, 25.58], [-8.42, -8.37, 26.42], [-5.91, -0.92, 27.34], [-8.46, -5.44, 27.24], [-6.04, -3.6, 28.14], [-6.27, -7.0, 28.66], [-3.61, -1.7, 6.99], [-3.61, -5.35, 7.46], [-10.82, -3.45, 8.11], [-13.23, -8.05, 8.52], [-1.2, -0.53, 9.16], [-10.82, -6.1, 10.05], [-3.6, -2.88, 10.41], [-13.23, -8.32, 11.49], [-1.2, -0.94, 12.15], [-3.61, -5.44, 12.19], [-10.82, -3.82, 12.9], [-10.82, -7.39, 13.92], [-3.61, -1.61, 14.21], [-3.61, -5.18, 15.24], [-10.82, -3.56, 15.94], [-13.22, -8.06, 15.99], [-1.2, -0.68, 16.69], [-10.82, -6.11, 17.72], [-3.61, -2.89, 18.01], [-13.22, -8.32, 19.03], [-1.2, -0.94, 19.74], [-3.61, -5.44, 19.78], [-10.82, -3.82, 20.49], [-10.82, -7.39, 21.51], [-3.61, -1.61, 21.8], [-3.61, -5.18, 22.83], [-10.82, -3.56, 23.53], [-13.23, -8.04, 23.67], [-1.19, -0.69, 24.32], [-10.91, -6.07, 25.26], [-3.63, -2.88, 25.63], [-13.23, -8.48, 26.83], [-1.31, -0.89, 27.35], [-3.62, -5.45, 27.45], [-10.86, -3.6, 28.1], [-10.6, -7.04, 28.63], [-9.93, -8.95, 53.53], [-8.33, -7.89, 53.3], [-8.32, -7.92, 51.35], [-9.93, -8.87, 50.34], [-3.52, -0.82, 49.36], [-3.52, -0.84, 47.45], [-9.93, -8.78, 47.11], [-3.52, -0.86, 45.3], [-9.93, -8.8, 44.96], [-9.93, -8.86, 43.05], [-3.52, -0.82, 42.05], [-5.12, -1.79, 41.06], [-5.12, -1.84, 39.15], [-3.52, -0.78, 38.81], [-1.92, -1.86, 36.99], [-3.52, -0.8, 36.66], [-3.52, -0.86, 34.75], [-8.33, -7.81, 33.8], [-9.9, -8.81, 32.81], [-9.96, -8.69, 30.88], [-11.6, -7.71, 31.09], [-13.14, -8.95, 53.53], [-11.53, -7.89, 53.3], [-11.53, -7.92, 51.35], [-13.13, -8.87, 50.34], [-6.72, -0.82, 49.36], [-6.73, -0.84, 47.45], [-13.14, -8.78, 47.11], [-6.72, -0.86, 45.3], [-13.14, -8.8, 44.96], [-13.13, -8.86, 43.05], [-6.72, -0.82, 42.05], [-8.33, -1.79, 41.06], [-8.33, -1.84, 39.15], [-6.73, -0.78, 38.81], [-5.12, -1.86, 36.99], [-6.73, -0.8, 36.66], [-6.71, -0.86, 34.76], [-11.54, -7.84, 33.75], [-13.15, -8.88, 32.89], [-13.13, -8.83, 30.98], [-5.04, -7.72, 31.02], [-6.72, -8.95, 53.53], [-5.12, -7.89, 53.3], [-5.12, -7.92, 51.35], [-6.72, -8.87, 50.34], [-9.93, -0.82, 49.36], [-9.93, -0.84, 47.45], [-6.73, -8.78, 47.11], [-9.93, -0.86, 45.3], [-6.73, -8.8, 44.96], [-6.72, -8.86, 43.05], [-9.93, -0.82, 42.05], [-1.92, -1.79, 41.06], [-1.92, -1.84, 39.15], [-9.93, -0.78, 38.81], [-8.33, -1.86, 36.99], [-9.93, -0.8, 36.66], [-9.95, -0.87, 34.76], [-5.12, -7.82, 33.75], [-6.75, -8.8, 32.8], [-6.71, -8.68, 30.87], [-8.34, -7.7, 30.85], [-3.52, -2.95, 53.53], [-1.92, -1.89, 53.3], [-1.91, -1.92, 51.35], [-3.52, -2.87, 50.34], [-11.53, -3.82, 49.36], [-11.53, -3.84, 47.45], [-3.52, -2.78, 47.11], [-11.53, -3.86, 45.3], [-3.52, -2.8, 44.96], [-3.52, -2.86, 43.05], [-11.53, -3.82, 42.05], [-3.52, -4.79, 41.06], [-3.52, -4.84, 39.15], [-11.53, -3.78, 38.81], [-9.93, -4.86, 36.99], [-11.53, -3.8, 36.66], [-11.55, -3.78, 34.74], [-1.93, -1.77, 33.71], [-3.52, -2.65, 32.5], [-3.52, -2.7, 30.53], [-5.14, -1.55, 30.17], [-6.72, -2.95, 53.53], [-5.12, -1.89, 53.3], [-5.12, -1.92, 51.35], [-6.72, -2.87, 50.34], [-5.12, -3.82, 49.36], [-5.12, -3.84, 47.45], [-6.73, -2.78, 47.11], [-5.12, -3.86, 45.3], [-6.73, -2.8, 44.96], [-6.72, -2.86, 43.05], [-5.12, -3.82, 42.05], [-6.72, -4.79, 41.06], [-6.73, -4.84, 39.15], [-5.12, -3.78, 38.81], [-3.52, -4.86, 36.99], [-5.12, -3.8, 36.66], [-5.11, -3.78, 34.73], [-5.11, -1.78, 33.72], [-6.7, -2.63, 32.66], [-6.69, -2.75, 30.71], [-8.32, -1.71, 30.39], [-9.93, -2.95, 53.53], [-8.33, -1.89, 53.3], [-8.32, -1.92, 51.35], [-9.93, -2.87, 50.34], [-8.33, -3.82, 49.36], [-8.33, -3.84, 47.45], [-9.93, -2.78, 47.11], [-8.33, -3.86, 45.3], [-9.93, -2.8, 44.96], [-9.93, -2.86, 43.05], [-8.33, -3.82, 42.05], [-9.93, -4.79, 41.06], [-9.93, -4.84, 39.15], [-8.33, -3.78, 38.81], [-6.72, -4.86, 36.99], [-8.33, -3.8, 36.66], [-8.33, -3.76, 34.73], [-8.33, -1.81, 33.76], [-9.96, -2.65, 32.64], [-9.96, -2.75, 30.68], [-1.91, -1.54, 30.16], [-11.53, -5.95, 53.53], [-9.93, -4.89, 53.3], [-9.93, -4.92, 51.35], [-11.53, -5.87, 50.34], [-9.93, -6.82, 49.36], [-9.93, -6.84, 47.45], [-11.53, -5.78, 47.11], [-9.93, -6.86, 45.3], [-11.53, -5.8, 44.96], [-11.53, -5.86, 43.05], [-9.93, -6.82, 42.05], [-11.53, -7.79, 41.06], [-11.53, -7.84, 39.15], [-9.93, -6.78, 38.81], [-8.33, -7.86, 36.99], [-9.93, -6.8, 36.66], [-9.98, -6.87, 34.74], [-9.95, -4.74, 33.77], [-11.56, -5.5, 32.71], [-11.51, -5.75, 30.79], [-3.54, -4.76, 30.13], [-5.12, -5.95, 53.53], [-3.52, -4.89, 53.3], [-3.52, -4.92, 51.35], [-5.12, -5.87, 50.34], [-13.13, -6.82, 49.36], [-13.14, -6.84, 47.45], [-5.12, -5.78, 47.11], [-13.14, -6.86, 45.3], [-5.12, -5.8, 44.96], [-5.12, -5.86, 43.05], [-13.14, -6.82, 42.05], [-5.12, -7.79, 41.06], [-5.12, -7.84, 39.15], [-13.14, -6.78, 38.81], [-11.53, -7.86, 36.99], [-13.14, -6.8, 36.66], [-13.12, -6.85, 34.73], [-3.51, -4.74, 33.75], [-5.07, -5.59, 32.76], [-5.13, -5.77, 30.83], [-6.76, -4.71, 30.83], [-8.33, -5.95, 53.53], [-6.72, -4.89, 53.3], [-6.72, -4.92, 51.35], [-8.33, -5.87, 50.34], [-6.72, -6.82, 49.36], [-6.73, -6.84, 47.45], [-8.33, -5.78, 47.11], [-6.72, -6.86, 45.3], [-8.33, -5.8, 44.96], [-8.33, -5.86, 43.05], [-6.72, -6.82, 42.05], [-8.33, -7.79, 41.06], [-8.33, -7.84, 39.15], [-6.73, -6.78, 38.81], [-5.12, -7.86, 36.99], [-6.73, -6.8, 36.66], [-6.69, -6.87, 34.75], [-6.71, -4.74, 33.75], [-8.34, -5.72, 32.89], [-8.31, -5.79, 31.0], [-9.84, -4.71, 30.67]], "largest_force_eV_per_A": 0.042}, "notes_on_the_results": {"warnings": ["Ca₂Si's bare levels, and so the dipole, are those of its partly filled plane, and may be far from a real surface's. So may the line-up, where the crystals hardly bond."]}, "run_times": ["structure search with the learned potential PET-MAD and D3 (261 atoms): 543 s on 16 vCPUs (AMD EPYC).", "r²SCAN+rVV10 potentials and edges of a bulk crystal in our DFT code, 2 runs (7 to 12 atoms): 5 to 7 s each on 16 vCPUs (AMD EPYC).", "HSE06 band edges of a bulk crystal in our DFT code, 2 runs (7 to 12 atoms): 17 to 19 s each on 16 vCPUs (AMD EPYC, Intel Xeon).", "r²SCAN+rVV10 relaxation of a slab in our DFT code, 3 runs (72 to 261 atoms): 77 to 623 s each on 16 vCPUs (AMD EPYC, Intel Xeon).", "r²SCAN+rVV10 single point of a slab in our DFT code (261 atoms): 315 s on 60 vCPUs (AMD EPYC).", "r²SCAN+rVV10 single point of a slab in our DFT code, 2 runs (72 to 189 atoms): 83 to 109 s each on 16 vCPUs (AMD EPYC)."]}